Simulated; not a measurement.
{"formula": "Ba2Ag5BiS6", "space_group": "C2/m", "property": "phonon spectrum", "method": {"name": "harmonic phonons by finite displacements in r²SCAN", "program": "Our DFT code for the forces and phonopy 4.13 for the interpolation, with our own scripts for the force constants and sums", "known_error": "In our tests of r²SCAN, 11 of 136 crystals with a measured structure had an imaginary mode, and in 7 crystals whose lowest mode was at 20i to 73i cm⁻¹, VASP's lay within 9 cm⁻¹ of it."}, "notes": ["The force constants are from frozen waves at 6 distinct wavevectors, on a superlattice that is at least 8 Å across.", "The LO–TO splitting is from Born charges and ε∞ found by perturbation theory in our DFT code with r²SCAN.", "The optical frequencies at Γ are without the shift of the longitudinal modes.", "The zone's boundary is listed only where a wave doubles the cell.", "The dispersion's lines are in the reciprocal axes of the conventional cell, and run from Γ up to the wave that doubles the primitive cell. A point with * is interpolated, which is least sure for the lowest branches, and can make a real mode imaginary. At ζ = 0 the longitudinal modes have their shift for that direction. On a superlattice under 10 Å across, a low mode with * can be off by half or more, as one was in our test of HfVGe.", "A negative frequency is an imaginary one.", "Wavevectors q are in the reciprocal axes of the conventional cell.", "The vibrations are calculated without spin–orbit coupling, which can shift them with such heavy atoms.", "The remaining notes are on the crystal's structure and ground state.", "r²SCAN puts Cu's and Ag's filled d levels too high, so such a compound's gap is typically 0.6 to 1.1 eV too narrow, and can close.", "With spin–orbit coupling a gap in r²SCAN is usually too narrow, so it needn't be nearer the real one than the gap without."], "caution": "Some of these results are doubtful; see the notes after them.", "values": {"has_imaginary_modes": true, "most_imaginary_frequency_cm-1": -24, "most_imaginary_at": "q = (0, 0, 1/2)", "highest_frequency_cm-1": 330, "optical_frequencies_at_gamma_cm-1": [-24, 30, 31, 34, 46, 53, 56, 58, 60, 60, 71, 77, 78, 79, 82, 86, 91, 96, 97, 99, 104, 122, 145, 165, 168, 171, 176, 187, 196, 198, 201, 215, 215, 224, 227, 229, 254, 284, 321], "highest_longitudinal_frequency_at_gamma_cm-1": 330, "frequencies_at_zone_boundary_cm-1": {"q = (0, 0, 1/2)": [-24, 17, 22, 23, 26, 39, 45, 50, 53, 54, 55, 61, 63, 68, 70, 72, 82, 82, 82, 89, 91, 96, 103, 107, 124, 161, 168, 174, 176, 182, 186, 196, 198, 213, 217, 222, 226, 229, 250, 253, 283, 323], "q = (1/2, 1/2, 1/2)": [-20, 27, 32, 45, 49, 52, 54, 56, 59, 64, 64, 69, 69, 73, 75, 78, 79, 80, 88, 89, 95, 105, 114, 122, 126, 165, 165, 170, 188, 192, 195, 201, 204, 213, 215, 228, 233, 240, 257, 263, 280, 316], "q = (1/2, 1/2, 0)": [-20, 26, 37, 43, 51, 51, 54, 60, 60, 60, 66, 69, 71, 74, 75, 79, 80, 80, 85, 86, 98, 106, 114, 122, 125, 160, 168, 177, 188, 192, 196, 199, 205, 210, 212, 230, 232, 243, 256, 263, 279, 316], "q = (1, 0, 1/2)": [-14, 24, 40, 41, 41, 45, 46, 48, 48, 50, 55, 64, 69, 69, 74, 74, 79, 81, 84, 85, 96, 101, 104, 106, 127, 143, 162, 164, 174, 177, 180, 194, 195, 212, 216, 222, 226, 231, 237, 254, 295, 321], "q = (1, 0, 0)": [-13, 25, 33, 39, 44, 48, 48, 51, 51, 52, 55, 60, 63, 69, 71, 74, 81, 82, 85, 89, 96, 98, 105, 106, 127, 153, 155, 164, 175, 175, 177, 194, 210, 213, 213, 216, 228, 232, 236, 254, 295, 322]}, "dispersion_cm-1": {"(ζ, 0, 0)": {"ζ = 0": [-24, 0, 0, 0, 30, 31, 34, 46, 53, 56, 59, 60, 62, 71, 77, 79, 79, 81, 86, 91, 97, 97, 99, 116, 123, 145, 168, 171, 175, 183, 196, 197, 198, 215, 215, 224, 225, 229, 230, 254, 284, 329], "ζ = 1/2*": [-17, 21, 22, 34, 37, 40, 41, 50, 52, 53, 57, 60, 65, 69, 71, 75, 80, 80, 84, 94, 97, 99, 102, 109, 125, 148, 166, 168, 173, 176, 182, 196, 207, 213, 216, 218, 226, 230, 235, 254, 289, 326], "ζ = 1": [-13, 25, 33, 39, 44, 48, 48, 51, 51, 52, 55, 60, 63, 69, 71, 74, 81, 82, 85, 89, 96, 98, 105, 106, 127, 153, 155, 164, 175, 175, 177, 194, 210, 213, 213, 216, 228, 232, 236, 254, 295, 322]}, "(0, ζ, 0)": {"ζ = 0": [0, 0, 0, 28, 30, 34, 46, 49, 53, 56, 58, 60, 66, 71, 77, 78, 80, 81, 86, 91, 96, 99, 104, 121, 138, 145, 165, 171, 175, 187, 196, 198, 201, 204, 215, 224, 227, 229, 246, 254, 284, 321], "ζ = 1/2*": [-17, 27, 36, 43, 48, 52, 54, 60, 60, 61, 67, 69, 70, 71, 76, 77, 79, 80, 84, 88, 99, 105, 118, 120, 126, 161, 169, 177, 184, 192, 198, 200, 203, 206, 217, 229, 232, 243, 257, 263, 279, 316], "ζ = 1": [-13, 25, 33, 39, 44, 48, 48, 51, 51, 52, 55, 60, 63, 69, 71, 74, 81, 82, 85, 89, 96, 98, 105, 106, 127, 153, 155, 164, 175, 175, 177, 194, 210, 213, 213, 216, 228, 232, 236, 254, 295, 322]}, "(0, 0, ζ)": {"ζ = 0": [-24, 0, 0, 0, 31, 33, 34, 46, 53, 56, 58, 60, 63, 71, 77, 78, 79, 81, 86, 91, 97, 99, 99, 104, 122, 164, 168, 171, 175, 187, 190, 196, 198, 215, 215, 219, 224, 229, 249, 254, 284, 323], "ζ = 1/4*": [-24, 10, 13, 27, 29, 32, 37, 45, 53, 54, 60, 61, 63, 68, 74, 81, 81, 81, 82, 90, 92, 96, 103, 106, 123, 163, 168, 172, 176, 184, 188, 196, 198, 213, 216, 221, 225, 229, 250, 253, 283, 323], "ζ = 11/24*": [-24, 17, 22, 23, 26, 39, 45, 50, 52, 53, 57, 61, 63, 68, 71, 72, 82, 82, 82, 89, 91, 96, 103, 107, 124, 161, 168, 174, 176, 182, 187, 196, 198, 213, 217, 222, 226, 229, 250, 253, 283, 323], "ζ = 1/2": [-24, 17, 22, 23, 26, 39, 45, 50, 53, 54, 55, 61, 63, 68, 70, 72, 82, 82, 82, 89, 91, 96, 103, 107, 124, 161, 168, 174, 176, 182, 186, 196, 198, 213, 217, 222, 226, 229, 250, 253, 283, 323]}}, "density_of_states": {"bin_width_cm-1": 20, "percent_of_modes": [1, 7, 15, 16, 12, 4, 3, 2, 8, 8, 7, 6, 4, 1, 2, 2, 1], "percent_imaginary": 0.5}, "mean_frequency_cm-1": null, "zero_point_energy_meV_per_atom": null, "vibrational_entropy_J_per_K_mol_atoms": null, "isochoric_heat_capacity_J_per_K_mol_atoms": null}, "structure": {"cell": {"a": 13.857, "b": 4.235, "c": 11.358, "beta": 95.27}, "sites": [["Ag", "2a", 0, 0, 0], ["Ag", "4i", 0.018, 0, 0.2483], ["Ag", "4i", 0.3549, 0, 0.0381], ["Ba", "4i", 0.2535, 0, 0.7053], ["Bi", "2d", 0, 0.5, 0.5], ["S", "4i", 0.1305, 0, 0.4508], ["S", "4i", 0.1597, 0, 0.1002], ["S", "4i", 0.4131, 0, 0.2628]], "relaxed_in": "r²SCAN", "starting_structure": "a guess, made by putting other elements into another crystal's structure, and relaxing or resizing it with learned potentials"}, "ground_state": {"method": "r²SCAN", "program": "our DFT code", "energy_above_hull_meV_per_atom": 0, "magnetic_order": "none"}, "notes_on_the_results": {"notes": ["There are imaginary modes at 6 of the 6 wavevectors that were calculated. The lowest calculated mode is 24i cm⁻¹ at q = (0, 0, 1/2). It has 77% of its kinetic energy on Bi and 15% on S, and moves the atoms mostly along b. Bi moves furthest. So the crystal would probably distort at 0 K, unless zero-point motion prevents it. Heat can make such a structure stable, which harmonic phonons can't show.", "The sums over the modes don't count as values, since they need every mode to be real. With every imaginary mode, which is 0.5% of all, taken as a real one of the same size, the sums over the zone give a mean frequency of 129 cm⁻¹, a zero-point energy of 24.0 meV per atom, and at 298 K an entropy of 42.7 and a heat capacity of 23.9 J/(K·mol of atoms). The lowest gap in the spectrum runs from 263 to 278 cm⁻¹."]}, "run_times": {"this_property": ["Our DFT code, r²SCAN single point (14 atoms, 96 k-points): 29 s on 4 vCPUs (AMD EPYC).", "Our DFT code, r²SCAN single point, 121 runs: from 12 s (14 atoms, 96 k-points) to 43 s (28 atoms, 48 k-points) on 16 vCPUs (AMD EPYC), summing to 57 min.", "Our DFT code, r²SCAN DFPT permittivity and Born charges with their ground state (14 atoms, 60 k-points, further k-points of its own for the field's response): 46 s on 16 vCPUs (AMD EPYC).", "phonopy, phonon spectrum and thermal properties from given force constants (14 atoms): 6 s on 4 vCPUs (AMD EPYC).", "phonopy, phonon density of states from given force constants (14 atoms): 3 s on 4 vCPUs (AMD EPYC).", "phonopy, phonon dispersion from given force constants (14 atoms): 2 s on 4 vCPUs (AMD EPYC).", "Together these used 15 vCPU-hours."]}}